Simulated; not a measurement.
{"formula": "Ba2RhTaO6", "space_group": "P6_3/mmc", "property": "lattice thermal conductivity", "of": {"temperature_K": 600}, "method": {"name": "the phonons' Boltzmann equation with three-phonon, four-phonon and isotope scattering, and wave-like tunnelling between branches, on forces from r²SCAN", "program": "The DFT code, phono3py 4.13 and FourPhonon 1.3, with our own scripts for the force constants", "known_error": "In our test of r²SCAN near 300 K on 44 crystals that are bonded in three dimensions, it lay typically 13% above single crystals' measured values and 50% above polycrystals', and one in ten was off by a factor of 2."}, "notes": ["The crystal is taken as perfectly ordered, and any mixing of its elements on one kind of site, as in a solid solution, would usually lower the conductivity, and greatly if their masses differ widely.", "The conductivity is a mean over directions, for the perfect lattice as it is at 0 K, whether or not that survives to this temperature.", "The force constants were fitted to the forces in 36 randomly displaced supercells, with Born charges found by perturbation theory with r²SCAN.", "The strongest bonds set the cubic forces' share, which says little of a loosely held atom.", "The carriers' medians are weighted by the heat that each mode carries, and that of the free path needn't be the product of the other two. These medians follow whichever modes still carry the heat, so more scattering can raise them.", "Branches are counted from the lowest at each wavevector.", "The phonons' mesh has 147 wavevectors, and a listed mode's share of the heat is that of all its equivalent wavevectors together. The modes nearest Γ also stand for the longer waves that the mesh misses, so their shares, and those of the lowest frequencies, depend on the mesh.", "Tunnelling between branches is in the conductivity, and is left out of the shares of the heat and of the medians.", "An element's sites are numbered in the order in which the structure lists them.", "Wavevectors q are in the reciprocal axes of the conventional cell.", "The values leave out spin–orbit coupling.", "The remaining notes are on the crystal's structure and ground state.", "In our tests on compounds of Rh, Ir, Pd, Pt or Au with oxygen or a halogen, the gap in r²SCAN was typically 30 to 50% narrower than HSE06's, which may itself be too wide."], "structure": {"cell": {"a": 5.759, "c": 19.156}, "sites": [["Ba", "2a", 0, 0, 0], ["Ba", "2c", "1/3", "2/3", 0.25], ["Ba", "4f", "1/3", "2/3", 0.6399], ["Rh", "4e", 0, 0, 0.1795], ["Ta", "4f", "1/3", "2/3", 0.0627], ["O", "6g", 0.5, 0, 0], ["O", "6h", 0.8487, 0.6974, 0.25], ["O", "12k", 0.1716, 0.3432, 0.1186]], "relaxed_in": "r²SCAN", "starting_structure": "a guess, made by putting other elements into another crystal's structure, and relaxing or resizing it with learned potentials"}, "values": {"conductivity_W_per_m_K": 2.7, "conductivity_by_axis_W_per_m_K": {"a": 2.8, "b": 2.8, "c": 2.5}, "isotopically_pure_conductivity_W_per_m_K": 2.7, "conductivity_in_100_nm_grains_W_per_m_K": 2.3, "conductivity_by_axis_within_one_100_nm_grain_W_per_m_K": {"a": 2.3, "b": 2.3, "c": 2.1}, "frequency_below_which_heat_is_carried_in_100_nm_grains_cm-1": {"50%": 65, "90%": 301}, "percent_of_heat_by_the_lowest_three_branches_in_100_nm_grains": 32, "lattice_thermal_diffusivity_mm2_per_s": 0.95, "isochoric_heat_capacity_MJ_per_m3_K": 2.82, "heat_carriers": {"median_free_path_nm": 17, "median_speed_km_per_s": 2.8, "median_lifetime_ps": 5.6, "percent_of_heat_capacity_that_carries_half_the_heat": 0.62}, "frequency_below_which_heat_is_carried_cm-1": {"50%": 62, "90%": 258}, "percent_of_heat_by_frequency_cm-1": {"0 to 50": 29, "50 to 100": 43, "100 to 150": 7, "150 to 200": 7, "200 to 250": 3, "250 to 300": 2, "300 to 350": 4, "over 350": 5}, "percent_of_heat_by_branch": {"1": 13, "2": 15, "3": 8, "4": 12, "5": 12, "6": 2, "7 to 120": 38}, "modes_that_carry_the_most_heat": [{"branch": 5, "at": "q = (1/7, 0, 1/3)", "equivalent_wavevectors": 12, "frequency_cm-1": 62, "speed_km_per_s": 5.2, "lifetime_ps": 8.2, "percent_of_heat": 11.1}, {"branch": 4, "at": "q = (1/7, 0, 0)", "equivalent_wavevectors": 6, "frequency_cm-1": 54, "speed_km_per_s": 5.3, "lifetime_ps": 9.4, "percent_of_heat": 8.4}, {"branch": 2, "at": "q = (1/7, 0, 1/3)", "equivalent_wavevectors": 12, "frequency_cm-1": 35, "speed_km_per_s": 2.9, "lifetime_ps": 12, "percent_of_heat": 5.3}, {"branch": 1, "at": "q = (1/7, 0, 1/3)", "equivalent_wavevectors": 12, "frequency_cm-1": 34, "speed_km_per_s": 2.8, "lifetime_ps": 12, "percent_of_heat": 4.8}, {"branch": 3, "at": "q = (0, 0, 1/3)", "equivalent_wavevectors": 2, "frequency_cm-1": 33, "speed_km_per_s": 5.7, "lifetime_ps": 21, "percent_of_heat": 4.2}, {"branch": 2, "at": "q = (1/7, 0, 0)", "equivalent_wavevectors": 6, "frequency_cm-1": 30, "speed_km_per_s": 3.0, "lifetime_ps": 14, "percent_of_heat": 4.0}, {"branch": 1, "at": "q = (1/7, 0, 0)", "equivalent_wavevectors": 6, "frequency_cm-1": 30, "speed_km_per_s": 3.0, "lifetime_ps": 12, "percent_of_heat": 3.6}, {"branch": 9, "at": "q = (1/7, 0, 1/3)", "equivalent_wavevectors": 12, "frequency_cm-1": 80, "speed_km_per_s": 3.7, "lifetime_ps": 4.8, "percent_of_heat": 2.2}], "heat_capacity_weighted_anharmonic_linewidth_percent_of_frequency": 2.9, "cubic_forces_at_classical_thermal_displacements_percent_of_harmonic": 20, "four_phonon_percent_of_heat_carrying_phonons_scattering": 11, "tunnelling_percent_of_conductivity": 24}, "ground_state": {"method": "r²SCAN", "program": "dft", "energy_above_hull_meV_per_atom": 0, "magnetic_order": "none"}, "notes_on_the_results": {"notes": ["The conductivity would be 10% higher without four-phonon scattering, and unchanged in the relaxation-time approximation.", "Our own correction for the longest sound waves, which phono3py's mesh samples poorly, gives 13% of the conductivity.", "The grains' walls are taken to scatter every phonon. The conductivity in grains includes 0.64 W/(m K) of tunnelling, which was calculated again with the walls' scattering added to the modes' widths. The values by axis within one grain include tunnelling.", "Tunnelling isn't calculated again for the mean values without four-phonon scattering and with one isotope of each element, but is held at 0.63 W/(m K).", "By the fitted force constants, the lowest optical mode at Γ is 42 cm⁻¹, moving the atoms mostly perpendicular to c, with 37% of its kinetic energy on Ba (19% on Ba3 and 18% on Ba1), 37% on Ta and 17% on O (14% on O3); and the lowest mode of the waves that double the cell, at A, is 26 cm⁻¹, moving the atoms mostly perpendicular to c, with 43% of its kinetic energy on Ba (22% on Ba3 and 12% on Ba1), 29% on Ta, 14% on O and 14% on Rh. Under 40 cm⁻¹ the fit can be off by tens of cm⁻¹, and can hide a weak instability. A mode can be low because its atoms are heavy, so these shares needn't show which atom is held most loosely.", "A separate calculation of its harmonic spectrum, by frozen waves, found no imaginary mode at its own wavevectors."]}, "run_times": {"this_property": ["Drawing of randomly displaced supercells: 3 s on 4 vCPUs (Intel Xeon).", "r²SCAN single point, 40 runs: from 15 s (120 atoms, 3 k-points) to 57 s (200 atoms, 3 k-points) on 16 vCPUs (AMD EPYC), summing to 25 min.", "r²SCAN DFPT permittivity and Born charges with their ground state (40 atoms, 50 k-points, further k-points of its own for the field's response): 33 s on 16 vCPUs (AMD EPYC).", "phono3py and FourPhonon, phonon Boltzmann transport with three-phonon scattering and randomly sampled four-phonon processes, after a fit of force constants to given forces (40 atoms, 147 three-phonon q-points): 6.3 min on 16 vCPUs (AMD EPYC).", "Together these used 8.4 vCPU-hours."]}}